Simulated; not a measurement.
{"title": "Ordered monolayers of R–CH=CH₂ (R = 1H,1H,2H,2H-perfluorohexyl) on Si(100)-(2×1), with one H on each dimer atom", "method": "Plane-wave PAW DFT in VASP 6.6.1, at 0 K with no vibrations. rev-vdW-DF2 relaxed the structures, and r²SCAN+rVV10, optB88-vdW and BEEF-vdW are single points on those. The three vdW-DFs use VASP's recommended PAW datasets at 500 eV, and r²SCAN+rVV10 harder ones at 600 eV. The single points have real-space projectors, a dipole correction and on a metal a finer mesh of k-points than the relaxations. Smearing is Gaussian, of 0.15 eV on a metal and otherwise 0.03, and energies are extrapolated to none. At each density, rigid molecules with extended chains were packed from random starts, the learned potential PET-MAD-S with D3 relaxed and varied the best of those, and DFT relaxed the lowest few. The free molecule is the lowest of up to four conformers, with its chain extended.", "known_errors": "This kind of calculation missed our marks against measured monolayers, each of which was compared at its measured density, or else at the one with the lowest energy per molecule. For 33 layers the change of work function was off by 0.5 to 0.6 eV (69 to 87%, by the functional), mostly too negative, which is about as poor as guessing one value. Only 8 of those were measured from a clean face, and there rev-vdW-DF2 was off by 0.4 eV (56%). The tilts of 22 were off by 23° (109%), mostly too large. The thicknesses of 13 were off by 18%, and the densities of 18 by 19%, both mostly too small. The energies are unchecked. A second, harder search of 55 random layers found a packing over 0.1 eV lower for 3 of them, by up to 0.3 eV (16%). It moved their changes of work function, which depend strongly on the packing, by about 0.14 eV (12%) on average, and by up to 1.6 eV. Finer k-points moved 16 layers' energies by at most 0.02 eV (0.3% on average). The layer is a perfect crystal with at most three molecules in its cell, on a flat face. So small a cell can space the heads unevenly, which overstates a layer's crowding. A real layer has disordered chains, domains and pinholes, and may rebuild the face, as thiolates do on Cu, Ag and Au by binding adatoms. The search started from the stated form of the head, with acidic protons free to move, so another form may be lower. No barrier to forming the layer, or to its falling apart, was calculated. The energies leave out the entropy that a gas loses on binding, and any solvent, so they don't by themselves say which density forms. ", "face": {"name": "Si(100)-(2×1), with one H on each dimer atom", "made": "The slab was cut from the bulk crystal, with 7 atomic layers and an H-capped back. The lowest 2 layers and their H are held. It keeps the lattice constants of r²SCAN+rVV10, and was relaxed again in each layer's own cell.", "caveat": "This is the flat monohydride, whereas a wafer that was last cleaned in HF is rougher and richer in H."}, "molecule": {"formula": "C₈H₇F₉", "smiles": "C=CCCC(F)(F)C(F)(F)C(F)(F)C(F)(F)F", "R": "1H,1H,2H,2H-perfluorohexyl"}, "equation": "Si–H* + R–CH=CH₂ → Si–CH₂CH₂R*", "notation": "* marks what is on the face, and a negative energy is downhill from the clean face and the gas. A tilt is from the face's normal, and the thickness runs from the clean face's highest atom to each molecule's highest, both other than H, and is averaged over the cell's molecules. The change of work function is that of the vacuum level over the face, against that under the slab. It leaves out band bending.", "layers": [{"molecules_per_nm²": 3.38, "area_per_molecule_Å²": 29.5, "molecules_in_the_cell": 2, "k_points": "2×2", "energy_of_the_equation_per_molecule_eV": {"rev-vdW-DF2": -1.87, "r²SCAN+rVV10": -2.04, "optB88-vdW": -2.16, "BEEF-vdW": -1.69}, "energy_per_area_in_rev-vdW-DF2_eV_per_nm²": -6.3, "change_of_work_function_eV": {"rev-vdW-DF2": 0.58, "r²SCAN+rVV10": 0.6, "optB88-vdW": 0.59, "BEEF-vdW": 0.59}, "tilt_of_each_tail_degrees": [42, 39], "thickness_Å": 9.3, "gauche_bonds_within_the_cell's_tails": 0, "each_molecule's_bonds_to_the_face_Å": ["C–Si 1.92", "C–Si 1.90"], "packings_relaxed_with_the_potential": 80, "DFT's_other_packings_above_it_eV_per_molecule": [0.03, 0.04]}, {"molecules_per_nm²": 2.26, "area_per_molecule_Å²": 44.3, "molecules_in_the_cell": 2, "k_points": "2×2", "energy_of_the_equation_per_molecule_eV": {"rev-vdW-DF2": -1.88, "r²SCAN+rVV10": -2.01, "optB88-vdW": -2.12, "BEEF-vdW": -1.74}, "energy_per_area_in_rev-vdW-DF2_eV_per_nm²": -4.2, "change_of_work_function_eV": {"rev-vdW-DF2": 0.44, "r²SCAN+rVV10": 0.45, "optB88-vdW": 0.44, "BEEF-vdW": 0.44}, "tilt_of_each_tail_degrees": [68, 58], "thickness_Å": 7.3, "gauche_bonds_within_the_cell's_tails": 0, "each_molecule's_bonds_to_the_face_Å": ["C–Si 1.91", "C–Si 1.91"], "packings_relaxed_with_the_potential": 80, "DFT's_other_packings_above_it_eV_per_molecule": [0.03, 0.11]}], "between_the_densities": {"molecules_per_nm²_with_the_lowest_energy_per_molecule": {"rev-vdW-DF2": 2.26, "r²SCAN+rVV10": 3.38, "optB88-vdW": 3.38, "BEEF-vdW": 2.26}, "one_density_is_within_0.05_eV_of_the_lowest_in_every_method": true, "energy_of_each_added_molecule_eV": {"from 2.26 to 3.38 per nm²": {"rev-vdW-DF2": -1.8, "r²SCAN+rVV10": -2.1, "optB88-vdW": -2.2, "BEEF-vdW": -1.6}}, "note": "An added molecule's energy is a small difference between two layers, which magnifies their errors several times."}, "structure_of_one_layer": {"molecules_per_nm²": 2.26, "cell_Å": [[5.436, -5.436, 0.0], [8.154, 8.154, 0.0], [0.0, 0.0, 42.0]], "atoms_Å": ["Si 5.44 5.44 1.93 held", "H 4.63 4.63 1.01 held", "H 6.24 6.24 1.01 held", "Si 5.44 0.00 1.93 held", "H 4.63 -0.80 1.00 held", "H 6.24 0.80 1.00 held", "Si 1.36 -1.36 3.29 held", "Si 9.51 1.36 3.29 held", "Si 8.17 5.41 4.65", "Si 8.13 0.02 4.66", "Si 6.79 1.36 6.11", "Si 1.37 1.36 5.95", "Si 5.42 0.01 7.52", "Si 0.01 -0.01 7.26", "Si 9.57 1.29 8.78", "Si 4.01 1.43 8.82", "Si 8.65 -0.53 9.98", "H 8.28 -0.21 11.40", "Si 2.19 0.51 10.03", "Si -0.00 -0.00 1.93 held", "H 7.35 7.35 1.01 held", "H 0.81 0.81 1.01 held", "Si 8.15 2.72 1.93 held", "H 7.35 1.91 1.00 held", "H 8.96 3.52 1.00 held", "Si 4.08 1.36 3.29 held", "Si 4.08 -4.08 3.29 held", "Si 2.74 -0.02 4.65", "Si 10.85 2.74 4.65", "Si 9.51 4.08 6.10", "Si 4.08 4.08 5.95", "Si 8.15 2.73 7.52", "Si 2.73 2.71 7.29", "Si 4.14 -4.16 8.73", "Si 6.70 4.16 8.77", "Si 11.38 2.22 9.99", "H 11.02 2.68 11.37", "Si 4.94 3.23 10.05", "Si 2.72 2.72 1.93 held", "H 1.91 1.91 1.01 held", "H 3.52 3.52 1.01 held", "Si 2.72 -2.72 1.93 held", "H 10.07 4.63 1.00 held", "H 3.52 -1.91 1.00 held", "Si 6.79 4.08 3.29 held", "Si 6.79 -1.36 3.29 held", "Si 5.46 2.70 4.66", "Si 5.42 -2.70 4.66", "Si 4.08 -1.35 6.11", "Si 6.79 6.79 5.94", "Si 2.70 -2.71 7.50", "Si 5.43 5.45 7.27", "Si 6.85 -1.43 8.76", "Si 9.44 6.87 8.79", "Si 5.92 -3.24 9.95", "H 5.55 -2.92 11.36", "Si 7.64 5.94 10.01", "H 8.03 5.57 11.41", "C 5.50 3.06 11.88", "C 6.79 2.25 12.08", "C 7.60 2.72 13.31", "C 8.85 1.86 13.49", "C 9.91 2.52 14.35", "F 9.40 2.87 15.59", "F 10.36 3.69 13.76", "C 11.15 1.60 14.60", "F 10.81 0.65 15.52", "F 11.47 0.95 13.43", "C 12.45 2.33 15.08", "F 13.00 3.00 14.02", "F 12.14 3.23 16.05", "C 13.56 1.39 15.65", "F 13.86 0.41 14.75", "F 14.68 2.11 15.87", "F 13.18 0.82 16.81", "H 4.68 2.67 12.50", "H 5.65 4.10 12.21", "H 7.45 2.34 11.19", "H 6.55 1.18 12.16", "H 6.98 2.68 14.22", "H 7.88 3.77 13.15", "H 8.61 0.88 13.94", "H 9.32 1.66 12.51", "C 2.58 0.22 11.87", "C 3.80 -0.67 12.13", "C 4.31 -0.60 13.57", "C 5.56 -1.46 13.75", "C 6.20 -1.31 15.11", "F 5.33 -1.70 16.11", "F 6.52 0.02 15.36", "C 7.51 -2.14 15.24", "F 7.22 -3.45 14.95", "F 8.39 -1.68 14.28", "C 8.25 -2.10 16.61", "F 8.65 -0.82 16.87", "F 7.41 -2.51 17.60", "C 9.53 -3.00 16.70", "F 10.41 -2.70 15.72", "F 10.13 -2.80 17.89", "F 9.20 -4.31 16.61", "H 1.68 -0.19 12.37", "H 2.74 1.22 12.32", "H 4.63 -0.38 11.45", "H 3.56 -1.72 11.86", "H 3.51 -0.92 14.27", "H 4.54 0.45 13.82", "H 5.31 -2.53 13.61", "H 6.32 -1.20 12.99"]}, "run_times": ["rev-vdW-DF2 relaxation of a molecule in VASP, with the learned potential PET-MAD-S choosing the steps, 2 runs (24 atoms): 539 to 741 s each on 32 vCPUs (AMD EPYC).", "single points of a molecule in VASP, in rev-vdW-DF2, optB88-vdW, BEEF-vdW (24 atoms): 1,073 s on 32 vCPUs (AMD EPYC).", "single points of a molecule in VASP, in r²SCAN+rVV10 (24 atoms): 331 s on 32 vCPUs (AMD EPYC).", "search over packings with the learned potential PET-MAD-S and D3, 2 runs (88 to 108 atoms): 634 to 983 s each on 32 vCPUs (AMD EPYC, Intel Xeon).", "rev-vdW-DF2 relaxation in VASP, with the learned potential PET-MAD-S choosing the steps, 9 runs (60 to 108 atoms): 314 to 785 s each on 32 vCPUs (AMD EPYC).", "rev-vdW-DF2 relaxation in VASP, with the learned potential PET-MAD-S choosing the steps, 2 runs (40 atoms): 586 to 786 s each on 16 vCPUs (AMD EPYC).", "single points in VASP, in rev-vdW-DF2, optB88-vdW, BEEF-vdW, 3 runs (60 to 108 atoms): 469 to 765 s each on 32 vCPUs (AMD EPYC).", "single points in VASP, in r²SCAN+rVV10, 4 runs (40 to 108 atoms): 286 to 941 s each on 32 vCPUs (AMD EPYC).", "single points in VASP, in rev-vdW-DF2, with spin, 2 runs (88 to 108 atoms): 327 to 641 s each on 32 vCPUs (Intel Xeon).", "single points in VASP, in rev-vdW-DF2, optB88-vdW, BEEF-vdW (40 atoms): 648 s on 16 vCPUs (AMD EPYC)."]}